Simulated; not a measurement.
{"formula": "Sr2Y3Sn4", "space_group": "P2_1/c", "property": "magnetic ground state among collinear orders", "method": {"name": "r²SCAN", "program": "dft", "known_error": "On metals with no moment on V to Ni or in an f shell in our tests, it told rightly whether a magnet has a net moment or is an antiferromagnet in 4 of 7, gave moments to 7 of 18 that have no magnetic order, and made weak magnets' moments several times too large. Its competing phases and elements may have used any of our builds. Put on one zero, their energies agreed within 0.13 meV per atom in nine of ten, but about one magnetic run in fifty ended in another state."}, "notes": ["The moments are spins alone, and a site's is that within a sphere whose radius is about 0.4 of its atom's shortest bond.", "A label such as Y1 counts that element's sites, in the structure's order.", "The values with spin–orbit coupling rest on a further run, with no atom moved and the spins started along c. All the others leave it out.", "The polarisation is averaged over about 0.1 eV."], "caution": "Some of these results are doubtful; see the notes after them.", "values": {"magnetic_order": "ferromagnetic", "kind_of_order_is_decided_in_this_method": false, "net_moment_μB_per_formula_unit": 0.92, "magnetisation_T": 0.039, "site_moments_μB": {"Y1": 0.18, "Y2": 0.09}, "spin_polarisation_at_fermi_level_percent": 24, "with_spin_orbit": {"sizes_of_spin_moments_μB": {"Y": 0.12}, "net_spin_moment_μB_per_formula_unit": 0.94}, "without_it_on_the_same_k_points": {"sizes_of_spin_moments_μB": {"Y": 0.12}, "net_spin_moment_μB_per_formula_unit": 0.94}, "list_of_orders": [{"order": "parallel spins", "energy_meV_per_magnetic_atom": 0}, {"order": "spins opposed in none of the Y1–Y1 pairs at 5.89 Å and all at 8.41 Å", "energy_meV_per_magnetic_atom": 0.0}, {"order": "spins opposed in 1/4 of the Y1–Y1 pairs at 5.89 Å and all at 8.41 Å", "energy_meV_per_magnetic_atom": 5.6}, {"order": "spins opposed in half of the Y1–Y1 pairs at 5.89 Å and all at 8.41 Å", "energy_meV_per_magnetic_atom": 7.2}]}, "structure": {"cell": {"a": 8.405, "b": 8.548, "c": 8.118, "beta": 107.39}, "sites": [["Sr", "4e", 0.3087, 0.1781, 0.4334], ["Y", "2a", 0, 0, 0], ["Y", "4e", 0.2527, 0.6689, 0.2468], ["Sn", "4e", -0.0007, 0.1267, 0.6329], ["Sn", "4e", 0.4142, 0.5381, 0.6326]], "relaxed_in": "r²SCAN", "starting_structure": "a guess, made by putting other elements into another crystal's structure, and relaxing or resizing it with learned potentials"}, "ground_state": {"method": "r²SCAN", "program": "dft", "energy_above_hull_meV_per_atom": 0}, "notes_on_the_results": {"notes": ["By their coarse meshes of k-points, the list's energies can be several meV off.", "The magnetic order is undecided, since the lowest states are too close to rank with confidence. One of them has opposed spins and no net moment, and the values are for another. DFT often gives a metal weak moments that the real one lacks, so this one's may not be real.", "This is the lowest state found from eight collinear starts. The list's distances and energies, per Y, are from rougher runs with fewer k-points, on the structure relaxed from parallel spins. With the full k-points, and relaxed only where that promised a gain, the best other state lies 0.2 meV per Y higher. The list leaves out further states, from +9.8 up.", "The minority spin has a gap of 0.36 eV, with the Fermi level within 0.05 eV of its upper edge."]}}